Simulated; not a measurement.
{"material": "amorphous Sb₁₈Ge₁₅As₅Se₆₂", "family": "chalcogenide glasses", "design": {"Ge": 15, "As": 5, "Sb": 18, "Si": 0, "Ga": 0, "chalcogens": {"Se": 100}}, "nominal_atomic_percent": {"Sb": 18, "Ge": 15, "As": 5, "Se": 62.0}, "method": "One small cell of this glass, which a learned potential quenched from the melt. r²SCAN-D3 in the DFT code relaxed the atoms without spin, in a cell whose volume the potential had set, and HSE06 was run on the result. A gap lies between a cell's highest filled and lowest empty levels at Γ. The gap without tail states leaves about four orbitals per hundred atoms out of each band. The formation energy is from the elements' crystals, with no correction. The quench is many orders of magnitude faster than any real melt's, and the glass has no hydrogen or pores, so a deposited film may be denser or lighter. This composition may crystallise or unmix when it is really melted. In tests r²SCAN-D3 lowered the potential's resting cells by 20 to 75 meV/atom, so the potential's structures are approximate.", "check_against_measurements": "None of these values has been checked against measurements.", "atoms_in_the_cell": {"As": 4, "Ge": 11, "Sb": 14, "Se": 48}, "shows_crystalline_order": false, "formation_energy_ev_per_atom": -0.164, "r2scan_gap_ev": 0.686, "r2scan_gap_without_tail_states_ev": 1.608, "hse06_gap_ev": 1.143, "hse06_gap_without_tail_states_ev": 2.075, "relaxation": {"converged": true, "steps": 27, "energy_change_ev": -2.48, "largest_force_left_ev_per_angstrom": 0.065}, "structure_from_the_learned_potential": {"cubic_cell_side_angstrom": 13.406, "positions_angstrom": {"As": [[12.821, 11.29, 10.971], [0.841, 4.142, 3.834], [12.639, 3.34, 5.659], [7.734, 11.784, 9.548]], "Ge": [[4.011, 1.857, 0.705], [3.736, 11.99, 4.453], [5.404, 6.693, 9.629], [12.673, 8.151, 7.111], [4.874, 10.212, 8.914], [8.885, 6.66, 0.88], [2.352, 6.227, 12.024], [10.623, 1.874, 10.392], [2.921, 9.326, 2.898], [10.866, 12.22, 0.795], [5.804, 7.309, 2.799]], "Sb": [[10.564, 0.702, 3.825], [13.329, 5.144, 9.273], [8.372, 4.126, 11.497], [8.827, 3.338, 6.037], [5.768, 0.598, 6.205], [0.659, 6.88, 1.472], [12.472, 10.644, 4.888], [13.343, 0.178, 9.533], [8.505, 8.383, 7.826], [9.446, 9.622, 2.414], [1.668, 1.662, 3.058], [5.712, 5.725, 5.819], [5.632, 1.302, 11.267], [3.183, 11.881, 11.604]], "Se": [[8.673, 12.223, 1.657], [6.6, 3.502, 4.715], [2.434, 11.833, 2.493], [2.873, 5.653, 0.868], [7.271, 7.481, 4.671], [6.479, 2.985, 8.976], [10.673, 11.996, 11.837], [6.349, 11.516, 7.465], [8.579, 0.801, 6.403], [0.748, 3.31, 7.558], [0.833, 11.733, 12.819], [6.673, 5.784, 1.164], [8.889, 1.555, 12.003], [9.916, 10.426, 5.047], [1.948, 4.307, 10.725], [10.218, 5.075, 13.117], [5.038, 3.418, 12.655], [4.194, 7.644, 11.46], [0.259, 7.326, 12.338], [2.618, 10.823, 9.253], [5.187, 9.354, 1.829], [11.975, 0.751, 1.569], [6.232, 10.377, 10.861], [12.773, 10.502, 7.485], [10.71, 6.904, 7.647], [4.688, 4.467, 8.92], [3.132, 0.841, 10.544], [3.602, 9.778, 5.257], [1.664, 1.819, 0.457], [11.876, 10.212, 1.604], [3.998, 6.207, 3.928], [1.131, 7.212, 8.258], [10.899, 0.316, 8.653], [5.996, 12.609, 4.04], [7.736, 6.889, 9.926], [12.679, 0.925, 5.391], [12.791, 4.649, 2.003], [4.164, 2.426, 2.977], [8.748, 8.772, 13.287], [9.555, 10.247, 9.296], [10.07, 3.979, 9.473], [5.274, 13.309, 0.232], [2.992, 0.103, 6.085], [10.146, 3.27, 3.766], [4.728, 8.088, 7.822], [12.763, 1.866, 11.409], [13.051, 8.114, 4.756], [10.143, 7.029, 2.84]]}}, "structure_relaxed_by_dft": {"cubic_cell_side_angstrom": 13.406, "positions_angstrom": {"As": [[12.721, 11.135, 10.829], [0.745, 4.102, 4.185], [12.443, 3.287, 5.84], [7.678, 11.846, 9.34]], "Ge": [[4.231, 1.795, 0.595], [3.736, 12.374, 4.365], [5.304, 6.764, 9.674], [12.753, 8.236, 7.306], [4.849, 10.311, 8.891], [8.875, 6.443, 1.007], [2.297, 6.233, 12.08], [10.45, 1.746, 10.385], [2.941, 9.481, 3.101], [11.012, 12.097, 0.786], [5.77, 7.286, 2.794]], "Sb": [[10.412, 0.662, 3.773], [13.374, 5.07, 9.289], [8.21, 4.309, 11.212], [8.821, 3.599, 5.825], [5.876, 1.333, 6.058], [0.566, 6.566, 1.568], [12.653, 10.483, 4.787], [13.266, 0.106, 9.512], [8.482, 8.114, 7.874], [9.859, 9.419, 2.407], [1.565, 1.645, 3.402], [5.576, 5.789, 5.805], [6.041, 1.134, 11.283], [3.125, 11.503, 11.809]], "Se": [[8.844, 11.832, 1.649], [6.496, 3.553, 4.556], [2.709, 11.925, 2.296], [2.944, 5.713, 0.861], [7.288, 7.348, 4.683], [6.819, 3.548, 8.642], [10.648, 11.769, 11.895], [6.158, 11.67, 7.441], [8.491, 1.102, 6.459], [0.825, 3.324, 7.486], [0.745, 11.253, 12.759], [6.687, 5.556, 1.386], [8.671, 1.637, 12.034], [10.032, 10.212, 4.911], [2.046, 4.352, 10.666], [10.106, 5.172, 12.891], [5.261, 3.306, 12.462], [4.187, 7.643, 11.573], [0.146, 7.156, 12.441], [2.624, 10.928, 9.298], [5.193, 9.384, 1.975], [11.921, 0.704, 1.567], [6.22, 10.547, 10.821], [12.748, 10.589, 7.422], [10.865, 7.028, 8.155], [4.727, 4.504, 9.069], [2.739, 0.624, 11.086], [3.443, 10.34, 5.468], [2.041, 1.436, 13.172], [12.171, 10.058, 1.535], [3.871, 6.365, 3.964], [1.134, 7.305, 8.515], [10.755, 0.167, 8.696], [6.014, 13.084, 4.095], [7.638, 7.065, 10.227], [12.513, 0.905, 5.418], [13.056, 4.139, 2.016], [3.9, 2.693, 2.708], [8.436, 8.698, 0.401], [9.428, 10.339, 8.737], [10.086, 3.87, 9.44], [5.644, 13.327, 0.165], [2.648, 0.716, 5.606], [9.988, 3.19, 3.507], [4.89, 8.178, 7.794], [12.585, 1.762, 11.392], [13.207, 7.951, 4.968], [10.417, 6.835, 2.783]]}}, "run_times": ["a learned potential's quench at 0.5 K/ps in LAMMPS, 4 melts to a run, 4 runs (400 atoms): 6,597 to 7,036 s each on 4 vCPUs (AMD EPYC).", "a learned potential's quench of 6 small cells in LAMMPS (79 atoms): 302 s on 4 vCPUs (AMD EPYC).", "r²SCAN-D3 relaxation, 6 runs (77 to 79 atoms): 158 to 520 s each on 16 vCPUs (AMD EPYC, Intel Xeon).", "r²SCAN-D3 single point, 6 runs (77 to 79 atoms): 11 to 20 s each on 16 vCPUs (AMD EPYC).", "HSE06 single point, 6 runs (77 to 79 atoms): 30 to 49 s each on 16 vCPUs (AMD EPYC)."]}